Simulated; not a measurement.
{"formula": "LaIrC2", "space_group": "Cc", "property": "Bader charges", "method": {"name": "r²SCAN, with Bader's analysis of the density", "program": "our DFT code", "known_error": "In our tests on over 100 crystals, our DFT code's and VASP's mean charges of an element differed by 0.01 e in the median, and by about 0.3 e at most, in perchlorates, where our DFT code's match a calculation with all the electrons."}, "notes": ["A Bader charge is not an oxidation state: in a salt it's usually smaller, and in an alloy it also counts how the atoms share the space.", "Our own script averages the atoms' charges, and gives any maximum of the density on a bond between two like atoms of a non-metal or metalloid to those atoms.", "Electrons between the atoms, as in an electride, count as an atom's unless the density has a maximum there.", "The values leave out spin–orbit coupling."], "caution": "The crystal's structure or ground state is in some doubt; see the notes after the results.", "values": {"mean_charges_e": {"La": 1.76, "Ir": -0.23, "C": -0.76}, "mean_basin_volumes_Å3": {"La": 19.6, "Ir": 20.1, "C": 10.6}}, "structure": {"cell": {"a": 5.648, "b": 5.667, "c": 7.794, "beta": 102.37}, "sites": [["La", "4a", 0, 0.0743, 0], ["Ir", "4a", 0.0593, 0.4229, 0.6894], ["C", "4a", 0.3364, 0.1782, 0.7725], ["C", "4a", 0.485, 0.0861, 0.9196]], "relaxed_in": "r²SCAN", "starting_structure": "a guess, made by putting other elements into another crystal's structure, and relaxing or resizing it with learned potentials"}, "ground_state": {"method": "r²SCAN", "program": "our DFT code", "energy_above_hull_meV_per_atom": 12, "magnetic_order": "none"}, "notes_on_the_results": {"notes": ["The remaining notes are on the crystal's structure and ground state.", "The ground state's bands, in r²SCAN, touch or overlap only slightly, and that functional can close a real gap."]}, "run_times": {"this_property": ["Our DFT code, r²SCAN single point with Bader charges (8 atoms, 720 k-points): 14 s on 16 vCPUs (AMD EPYC)."]}}